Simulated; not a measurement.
{"formula": "Ba3Al10GeO20", "space_group": "C2/m", "property": "lattice thermal conductivity", "of": {"temperature_K": 300}, "method": {"name": "the phonons' Boltzmann equation with three-phonon, four-phonon and isotope scattering, and wave-like tunnelling between branches, on forces from r²SCAN", "program": "The DFT code, phono3py 4.13 and FourPhonon 1.3, with our own scripts for the force constants", "known_error": "In our test of r²SCAN near 300 K on 44 crystals that are bonded in three dimensions, it lay typically 13% above single crystals' measured values and 50% above polycrystals', and one in ten was off by a factor of 2."}, "notes": ["The crystal is taken as perfectly ordered, and any mixing of its elements on one kind of site, as in a solid solution, would usually lower the conductivity, and greatly if their masses differ widely.", "The conductivity is a mean over directions, for the perfect lattice as it is at 0 K, whether or not that survives to this temperature.", "The force constants were fitted to the forces in 70 randomly displaced supercells, with Born charges found by perturbation theory with r²SCAN.", "The strongest bonds set the cubic forces' share, which says little of a loosely held atom.", "The carriers' medians are weighted by the heat that each mode carries, and that of the free path needn't be the product of the other two. These medians follow whichever modes still carry the heat, so more scattering can raise them.", "Branches are counted from the lowest at each wavevector.", "The phonons' mesh has 162 wavevectors, and a listed mode's share of the heat is that of all its equivalent wavevectors together. The modes nearest Γ also stand for the longer waves that the mesh misses, so their shares, and those of the lowest frequencies, depend on the mesh.", "Tunnelling between branches is in the conductivity, and is left out of the shares of the heat and of the medians.", "An element's sites are numbered in the order in which the structure lists them.", "Wavevectors q are in the reciprocal axes of the conventional cell.", "The remaining notes are on the crystal's structure and ground state.", "The gap in r²SCAN is typically 20 to 30% too narrow, by our tests."], "structure": {"cell": {"a": 15.6, "b": 11.344, "c": 4.956, "beta": 107.66}, "sites": [["Ba", "2a", 0, 0, 0], ["Ba", "4i", 0.2785, 0, 0.2527], ["Al", "4h", 0, 0.366, 0.5], ["Al", "8j", 0.1359, 0.2888, 0.1656], ["Al", "8j", 0.1466, 0.14, 0.6609], ["Ge", "2b", 0, 0.5, 0], ["O", "4i", 0.1056, 0, 0.5364], ["O", "4i", 0.4376, 0, 0.6157], ["O", "8j", 0.0693, 0.3809, 0.8922], ["O", "8j", 0.0855, 0.2569, 0.4387], ["O", "8j", 0.138, 0.1526, 0.0039], ["O", "8j", 0.2392, 0.3572, 0.3091]], "relaxed_in": "r²SCAN", "starting_structure": "a guess, made by putting other elements into another crystal's structure, and relaxing or resizing it with learned potentials"}, "values": {"conductivity_W_per_m_K": 4.9, "conductivity_by_axis_W_per_m_K": {"a": 4.9, "b": 3.9, "c": 5.8}, "isotopically_pure_conductivity_W_per_m_K": 4.9, "conductivity_in_100_nm_grains_W_per_m_K": 3.2, "conductivity_by_axis_within_one_100_nm_grain_W_per_m_K": {"a": 3.1, "b": 2.6, "c": 3.8}, "frequency_below_which_heat_is_carried_in_100_nm_grains_cm-1": {"50%": 100, "90%": 404}, "percent_of_heat_by_the_lowest_three_branches_in_100_nm_grains": 42, "lattice_thermal_diffusivity_mm2_per_s": 2.1, "isochoric_heat_capacity_MJ_per_m3_K": 2.31, "heat_carriers": {"median_free_path_nm": 65, "median_speed_km_per_s": 3.2, "median_lifetime_ps": 18, "percent_of_heat_capacity_that_carries_half_the_heat": 0.35}, "frequency_below_which_heat_is_carried_cm-1": {"50%": 54, "90%": 320}, "percent_of_heat_by_frequency_cm-1": {"0 to 50": 41, "50 to 100": 27, "100 to 150": 9, "150 to 200": 4, "200 to 250": 4, "250 to 300": 4, "300 to 350": 3, "350 to 400": 2, "400 to 450": 2, "over 450": 4}, "percent_of_heat_by_branch": {"1": 25, "2": 27, "3": 11, "4": 1, "5": 1, "6": 1, "7 to 102": 34}, "modes_that_carry_the_most_heat": [{"branch": 1, "at": "q = (0, 0, 1/9)", "equivalent_wavevectors": 2, "frequency_cm-1": 34, "speed_km_per_s": 4.2, "lifetime_ps": 69, "percent_of_heat": 5.5}, {"branch": 2, "at": "q = (1/3, 0, 0)", "equivalent_wavevectors": 2, "frequency_cm-1": 29, "speed_km_per_s": 3.9, "lifetime_ps": 75, "percent_of_heat": 5.0}, {"branch": 2, "at": "q = (0, 0, 1/9)", "equivalent_wavevectors": 2, "frequency_cm-1": 36, "speed_km_per_s": 4.3, "lifetime_ps": 49, "percent_of_heat": 4.2}, {"branch": 2, "at": "q = (0, 1/3, 0)", "equivalent_wavevectors": 2, "frequency_cm-1": 44, "speed_km_per_s": 4.1, "lifetime_ps": 37, "percent_of_heat": 4.1}, {"branch": 3, "at": "q = (1/3, 0, 0)", "equivalent_wavevectors": 2, "frequency_cm-1": 52, "speed_km_per_s": 6.5, "lifetime_ps": 21, "percent_of_heat": 3.8}, {"branch": 3, "at": "q = (0, 0, 1/9)", "equivalent_wavevectors": 2, "frequency_cm-1": 55, "speed_km_per_s": 5.9, "lifetime_ps": 22, "percent_of_heat": 3.5}, {"branch": 2, "at": "q = (1/3, 0, −1/9)", "equivalent_wavevectors": 2, "frequency_cm-1": 36, "speed_km_per_s": 3.7, "lifetime_ps": 51, "percent_of_heat": 3.4}, {"branch": 1, "at": "q = (0, 1/3, 1/9)", "equivalent_wavevectors": 4, "frequency_cm-1": 45, "speed_km_per_s": 3.3, "lifetime_ps": 30, "percent_of_heat": 3.1}], "heat_capacity_weighted_anharmonic_linewidth_percent_of_frequency": 1.3, "cubic_forces_at_classical_thermal_displacements_percent_of_harmonic": 14, "four_phonon_percent_of_heat_carrying_phonons_scattering": 9, "tunnelling_percent_of_conductivity": 12}, "ground_state": {"method": "r²SCAN", "program": "dft", "energy_above_hull_meV_per_atom": 0, "magnetic_order": "none"}, "notes_on_the_results": {"notes": ["The conductivity would be 10% higher without four-phonon scattering, and unchanged in the relaxation-time approximation.", "Our own correction for the longest sound waves, which phono3py's mesh samples poorly, gives 17% of the conductivity.", "The grains' walls are taken to scatter every phonon. The conductivity in grains includes 0.59 W/(m K) of tunnelling, which was calculated again with the walls' scattering added to the modes' widths. The values by axis within one grain include tunnelling.", "Tunnelling isn't calculated again for the mean values without four-phonon scattering and with one isotope of each element, but is held at 0.59 W/(m K).", "By the fitted force constants, the lowest optical mode at Γ is 70 cm⁻¹, moving the atoms mostly along b, with 86% of its kinetic energy on Ba (69% on Ba1 and 17% on Ba2); and the lowest mode of the waves that double the cell, at the zone-boundary point q = (1, 0, 0), is 51 cm⁻¹, moving the atoms mostly along b, with 69% of its kinetic energy on Ba (35% on Ba1 and 33% on Ba2) and 21% on O. A mode can be low because its atoms are heavy, so these shares needn't show which atom is held most loosely.", "A separate calculation of its harmonic spectrum, by frozen waves, found no imaginary mode at its own wavevectors."]}, "run_times": {"this_property": ["Drawing of randomly displaced supercells: 4 s on 4 vCPUs (AMD EPYC).", "r²SCAN single point, 74 runs: from 6 s (102 atoms, 2 k-points) to 36 s (170 atoms, 6 k-points) on 16 vCPUs (AMD EPYC), summing to 19 min.", "r²SCAN DFPT permittivity and Born charges with their ground state (34 atoms, 24 k-points, further k-points of its own for the field's response): 27 s on 16 vCPUs (AMD EPYC).", "phono3py and FourPhonon, phonon Boltzmann transport with three-phonon scattering and randomly sampled four-phonon processes, after a fit of force constants to given forces (34 atoms, 162 three-phonon q-points): 19 min on 16 vCPUs (AMD EPYC).", "Together these used 10 vCPU-hours."]}}